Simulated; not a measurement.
{"material": "Fm-3m Co₂MnSn(110) on I-42d CdSnP₂(110)", "family": "metals on semiconductors and insulators", "design": {"substrate": "CdSnP2", "film": "Co2MnSn", "fit": 1}, "method": "One abrupt interface between two stoichiometric slabs in vacuum, at 0 K, with the film strained to the substrate. Indices are on the axes of each space group's standard setting. Each crystal was relaxed beforehand in r²SCAN+rVV10 in VASP. The learned potential PET-MAD ranked its faces and endings, and with D3 chose the arrangement, and but for magnetic metals and some other magnets set the film's thinning and inner displacements and each slab's far face, which DFT holds as they are. r²SCAN+rVV10 in our DFT code (PAW, 480 eV, dipole correction) relaxed up to 6 Å on each side of the interface, and the same atoms of each slab alone, for up to three pairs of endings. The values are those of the pair with the highest work of separation less the cost of its two cuts, which is the potential's less what the bare slabs gain in DFT. Band edges are those of the unstrained bulk crystals in HSE06, plus any spin–orbit shift from r²SCAN in VASP, lined up by the atoms' potentials in each slab's middle, and followed to the interface along any field there.", "check_against_measurements": {"summary": "The barriers were compared with published measurements on 249 pairs, whatever face was measured and with a pair's two barriers related by its measured gap, and were 0.45 eV off for electrons and 0.53 for holes (root mean square), with the largest misses on wide gaps. Their differences between two substrates under one metal beat predicting none, though for electrons only narrowly without the gaps of over 5 eV, but those between two metals on one substrate didn't: they were 0.44 eV off against 0.38, though 70% of those measured at 0.2 eV or more had the right sign. The works were compared with those of 62 pairs, mostly from liquid drops on ceramics or glass and then raised by 28% (the median by which the solid metals' calculated surface energies exceed their liquids' measured surface tensions), and were 0.76 J/m² too high on average, most of all on nitrides, SiC and diamond, and their differences were worse than predicting none (1.04 against 0.54 J/m²). The dipole is unchecked. Where two metals' barriers were calculated to differ by 0.65 eV or more, the measured difference was typically a third of that, so a ranking of metals is the calculation's, and may not hold in real contacts. The 25 electron barriers that were calculated at 0.6 eV or less, with 1.5 eV or more for holes, were 0.5 eV too low on average. About a fifth of the library was added after this comparison: most of its magnets, ordered alloys and semimetals, every crystal of over 24 atoms, and those with Pr, Nd or a noble gas. Eleven electron barriers with those metals, seven of them Cr's, were then 0.77 eV off, or 0.43 without Cr on BN, which was 2.2 eV too low. Three more were stopped unfinished.", "properties": {"electron barrier": {"bar": "missed, with an error in a change of substrate of 0.63 eV, against a bar of 0.40 and 1.31 for predicting no change", "least_change_taken_as_resolved": "0.65 eV"}, "hole barrier": {"bar": "missed, with an error in a change of substrate of 0.80 eV, against a bar of 0.40 and 1.71 for predicting no change", "least_change_taken_as_resolved": "0.8 eV"}}, "failed": {"a barrier's change between two metals on one substrate": "an error of 0.44 eV, against a bar of 0.40 and 0.38 for predicting no change", "work of separation": "an error in a change of 1.04 J/m², against a bar of 0.45 and 0.54 for predicting no change"}}, "known_limit": "Against measurements of liquid metals on crystals with a gap, this method's works of separation did worse than predicting no change. They are those of ideal, clean faces, and can be many times the measured ones, above all on diamond, SiC and nitrides. Our DFT code often warns that a k-mesh, which is shifted off Γ, lacks the crystal's symmetry. For 107 bulk crystals with that warning, the HSE06 gaps were within 0.1 eV of VASP's. Its effect on the slabs is untested.", "warnings": ["r²SCAN often makes a magnetic metal's moments too large, as it may Co₂MnSn's.", "Nothing tests how far the two crystals would react in time, or whether this interface could be grown. Other faces, endings or oxygen contents can give very different values."], "caution": "Some of these results are doubtful; see the notes after them.", "substrate": {"formula": "CdSnP2", "space_group": "I-42d", "lattice_lengths_A": [5.911, 5.911, 11.564], "face": "(110)", "cells_in_the_ending": 1, "outer_planes_before_relaxing": "CdSnP₂, CdSnP₂ at 2.1 Å", "on_the_relaxed_bare_face": "each element's outermost atom lies at a depth of 0.0 Å for P, 0.8 Å for Cd and 0.8 Å for Sn", "hse06_gap_eV": 1.2, "r2scan_rvv10_gap_without_spin_orbit_coupling_eV": 0.82, "spin_orbit_coupling_included": true, "bare_ionisation_energy_eV": 5.59, "bare_electron_affinity_eV": 4.39}, "film": {"formula": "Co2MnSn", "space_group": "Fm-3m", "lattice_lengths_A": [5.935, 5.935, 5.935], "face": "(110)", "cells_in_the_ending": 1, "outer_planes_before_relaxing": "Co₂MnSn, Co₂MnSn at 2.1 Å", "on_the_relaxed_bare_face": "each element's outermost atom lies at a depth of 0.0 Å for Sn, 0.1 Å for Co and 0.3 Å for Mn", "note": "The lattice lengths are the unstrained crystal's, and the bare levels the strained film's.", "bare_work_function_eV": 4.58}, "fit": "2 cells of Co₂MnSn(110) on 1 of CdSnP₂(110), with [1-12] along [1-11], in 48.3 Å² and 92 atoms; the film is strained by −0.4% and −2.6% in the plane and +1.7% along its normal", "values": {"electron_barrier_eV": 0.08, "hole_barrier_eV": 1.12, "work_of_separation_J_per_m2": 2.28, "shortest_distance_across_A": 2.11, "interface_dipole_eV": 0.11}, "standard_errors": {"electron_barrier_eV": 0.2, "hole_barrier_eV": 0.2, "interface_dipole_eV": 0.2}, "definitions": {"electron_barrier_eV": "The substrate's conduction edge less the Fermi level.", "hole_barrier_eV": "The Fermi level less the substrate's valence edge.", "work_of_separation_J_per_m2": "The energy to part the interface into two relaxed slabs, with the film still strained.", "shortest_distance_across_A": "The shortest distance between an atom of the substrate and one of the film.", "interface_dipole_eV": "How far joining raises the film's levels against the substrate's, from where a common vacuum level puts them.", "standard_errors": "Rough allowances for tied endings, a field in a slab, charge in r²SCAN's bands or a semimetal's gap on the k-mesh. They aren't statistical, and leave out the method's own error."}, "search": ["the learned potential PET-MAD, with D3's dispersion, relaxed 32 placings, and has a work of separation of 2.34 J/m² for this one", "CdSnP₂ ends, before relaxing and in one cell of its face, in CdSnP₂, CdSnP₂ at 2.1 Å", "Co₂MnSn ends, before relaxing and in one cell of its face, in Co₂MnSn, Co₂MnSn at 2.1 Å", "the potential has no spin, and was given Ni in place of Co and Cr in place of Mn", "in the search, magnetic Co₂MnSn kept its bulk's structure throughout"], "other_endings": [], "bonding": "shortest distance across 2.11 Å (Co–P, the film's atom first); contacts within 1.17 times their covalent radii and 0.7 Å of both atoms' shortest: Co–P 8.3 per nm² at 2.11–2.28 Å, Mn–P 6.2 per nm² at 2.59–2.74 Å, Mn–Sn 2.1 per nm² at 2.78 Å, Mn–Cd 2.1 per nm² at 2.82 Å, Sn–Cd 2.1 per nm² at 2.87 Å, Co–Sn 2.1 per nm² at 2.89 Å, Sn–Sn 2.1 per nm² at 2.96 Å", "magnetism": ["bulk Co₂MnSn is ferromagnetic, with 1.0 µB on Co and 3.4 µB on Mn and 5.2 µB for each formula unit, which came lowest from 10 collinear starts in VASP's r²SCAN before it was relaxed, by 96 meV for each magnetic atom; longer and non-collinear orders weren't tried, and the real crystal's may differ", "in our DFT code's spheres, which differ from VASP's, its magnetic atoms nearest the interface have 0.8 to 1.3 µB on Co and 3.5 µB on Mn, against 1.5 µB on Co and 3.5 to 3.6 µB on Mn at the bare face; inside the slab they have 1.1 µB on Co and 3.3 to 3.4 µB on Mn", "with spins started as in the bulk, the joined cell has 66.8 µB, and its parts 68.8"], "moments_of_the_structures_atoms_bohr_magnetons": [0.0, 0.0, 0.0, 0.0, 0.0, 0.0, 0.0, 0.0, 0.0, 0.0, 0.0, 0.0, 0.0, 0.0, 0.0, 0.0, 0.0, 0.0, 0.0, -0.0, 0.0, -0.0, 0.0, 0.0, -0.0, 0.0, 0.0, -0.0, 0.0, -0.0, -0.0, 0.0, -0.0, 0.0, 0.0, -0.0, 0.0, -0.0, -0.0, 0.01, -0.0, 0.0, -0.01, -0.0, 1.54, 1.54, 3.69, -0.06, 1.12, 1.12, 3.37, -0.05, 1.08, 1.08, 3.34, -0.05, 1.06, 1.09, 3.35, -0.05, 1.22, 1.24, 3.36, -0.05, 1.29, 0.78, 3.51, -0.03, 1.54, 1.54, 3.68, -0.06, 1.13, 1.12, 3.37, -0.05, 1.07, 1.08, 3.35, -0.05, 1.08, 1.07, 3.36, -0.05, 1.22, 1.26, 3.37, -0.05, 1.22, 0.82, 3.49, -0.04], "structure": {"cell_A": [[7.135, 0.0, 0.0], [-2.236, 6.775, 0.0], [0.0, 0.0, 48.0]], "symbols": "P Cd Sn P P Cd Sn P P Cd Sn P P Cd Sn P P Cd Sn P P Cd Sn P P Cd Sn P P Cd Sn P P Cd Sn P P Cd Sn P P Cd Sn P Co Co Mn Sn Co Co Mn Sn Co Co Mn Sn Co Co Mn Sn Co Co Mn Sn Co Co Mn Sn Co Co Mn Sn Co Co Mn Sn Co Co Mn Sn Co Co Mn Sn Co Co Mn Sn Co Co Mn Sn", "substrate_atoms": 44, "positions_from_the_learned_potential_A": [[2.39, 6.08, 7.02], [2.16, 3.69, 7.8], [6.72, 0.17, 7.82], [-0.14, 2.6, 7.3], [-1.05, 5.94, 9.45], [1.39, 6.76, 9.34], [5.98, 3.43, 9.45], [3.62, 2.55, 9.53], [0.04, 2.58, 11.53], [7.12, 0.01, 11.59], [2.43, 3.39, 11.58], [2.46, 5.91, 11.56], [3.6, 2.51, 13.62], [-1.12, 3.39, 13.65], [3.57, -0.0, 13.65], [-1.05, 5.95, 13.69], [2.52, 5.95, 15.71], [2.45, 3.39, 15.74], [0.0, 0.0, 15.74], [0.03, 2.51, 15.78], [-1.08, 5.9, 17.8], [1.33, 6.78, 17.83], [-1.12, 3.39, 17.83], [3.64, 2.57, 17.87], [0.07, 2.57, 19.89], [0.0, 0.0, 19.92], [2.45, 3.39, 19.92], [2.48, 5.9, 19.96], [3.6, 2.51, 21.98], [-1.12, 3.39, 22.01], [3.57, -0.0, 22.01], [-1.05, 5.95, 22.05], [2.51, 5.97, 24.11], [2.41, 3.41, 24.03], [7.12, 0.03, 24.05], [0.0, 2.54, 24.2], [-1.04, 5.86, 26.07], [3.57, 0.05, 26.22], [6.01, 3.33, 26.33], [3.6, 2.6, 26.17], [-0.17, 2.51, 28.69], [7.1, 0.05, 27.93], [2.36, 3.7, 28.02], [2.28, 6.21, 28.59], [4.44, 1.24, 40.98], [2.1, 2.93, 40.98], [2.04, 0.39, 40.98], [-0.3, 2.08, 40.98], [0.87, 1.24, 38.84], [0.98, 6.32, 38.84], [0.93, 3.78, 38.84], [3.27, 2.08, 38.84], [4.44, 1.24, 36.71], [2.1, 2.93, 36.71], [2.04, 0.39, 36.71], [-0.3, 2.08, 36.71], [0.87, 1.24, 34.58], [0.98, 6.32, 34.58], [0.93, 3.78, 34.58], [3.27, 2.08, 34.58], [4.44, 1.24, 32.44], [2.1, 2.93, 32.44], [2.04, 0.39, 32.44], [-0.3, 2.08, 32.44], [0.87, 1.24, 30.31], [0.98, 6.32, 30.31], [0.93, 3.78, 30.31], [3.27, 2.08, 30.31], [-0.24, 4.62, 40.98], [4.55, 6.32, 40.98], [4.49, 3.78, 40.98], [2.15, 5.47, 40.98], [3.32, 4.62, 38.84], [5.66, 2.93, 38.84], [5.61, 0.39, 38.84], [-1.42, 5.47, 38.84], [-0.24, 4.62, 36.71], [4.55, 6.32, 36.71], [4.49, 3.78, 36.71], [2.15, 5.47, 36.71], [3.32, 4.62, 34.58], [5.66, 2.93, 34.58], [5.61, 0.39, 34.58], [-1.42, 5.47, 34.58], [-0.24, 4.62, 32.44], [4.55, 6.32, 32.44], [4.49, 3.78, 32.44], [2.15, 5.47, 32.44], [3.32, 4.62, 30.31], [5.66, 2.93, 30.31], [5.61, 0.39, 30.31], [-1.42, 5.47, 30.31]], "relaxed_positions_A": [[2.39, 6.08, 7.02], [2.16, 3.69, 7.8], [6.72, 0.17, 7.82], [-0.14, 2.6, 7.3], [-1.05, 5.94, 9.45], [1.39, 6.76, 9.34], [5.98, 3.43, 9.45], [3.62, 2.55, 9.53], [0.04, 2.58, 11.53], [7.12, 0.01, 11.59], [2.43, 3.39, 11.58], [2.46, 5.91, 11.56], [3.6, 2.51, 13.62], [-1.12, 3.39, 13.65], [3.57, 0.0, 13.65], [-1.05, 5.95, 13.69], [2.52, 5.95, 15.71], [2.45, 3.39, 15.74], [0.0, 0.0, 15.74], [0.03, 2.51, 15.78], [-1.08, 5.9, 17.8], [1.33, 6.78, 17.83], [-1.12, 3.39, 17.83], [3.64, 2.57, 17.87], [0.07, 2.57, 19.89], [0.0, 0.0, 19.92], [2.45, 3.39, 19.92], [2.48, 5.9, 19.96], [3.6, 2.51, 21.98], [-1.12, 3.39, 22.01], [3.57, 0.0, 22.01], [-1.05, 5.95, 22.05], [2.5, 5.93, 24.09], [2.4, 3.37, 24.05], [7.11, 0.0, 24.08], [-0.02, 2.51, 24.19], [-1.11, 5.85, 26.12], [3.56, -0.04, 26.24], [5.94, 3.3, 26.31], [3.55, 2.51, 26.16], [-0.32, 2.58, 28.68], [6.89, 0.0, 27.95], [2.17, 3.6, 27.96], [2.14, 6.15, 28.65], [4.54, 1.56, 41.0], [2.2, 3.26, 41.0], [2.14, 0.72, 41.0], [-0.2, 2.41, 41.0], [0.97, 1.56, 38.87], [1.08, 6.64, 38.87], [1.02, 4.1, 38.87], [3.37, 2.41, 38.87], [4.54, 1.56, 36.74], [2.2, 3.26, 36.74], [2.14, 0.72, 36.74], [-0.2, 2.41, 36.74], [0.97, 1.57, 34.62], [1.08, 6.64, 34.61], [1.03, 4.1, 34.62], [3.37, 2.41, 34.62], [4.55, 1.57, 32.49], [2.22, 3.25, 32.46], [2.14, 0.73, 32.5], [-0.18, 2.41, 32.51], [0.97, 1.6, 30.25], [1.09, 6.66, 30.42], [1.01, 4.14, 30.42], [3.44, 2.4, 30.34], [-0.15, 4.95, 41.0], [4.64, 6.64, 41.0], [4.59, 4.1, 41.0], [2.25, 5.8, 41.0], [3.42, 4.95, 38.87], [5.76, 3.26, 38.87], [5.71, 0.72, 38.87], [-1.32, 5.8, 38.87], [-0.15, 4.95, 36.74], [4.64, 6.64, 36.74], [4.59, 4.1, 36.74], [2.25, 5.8, 36.74], [3.42, 4.95, 34.61], [5.76, 3.26, 34.61], [5.71, 0.72, 34.62], [-1.32, 5.8, 34.62], [-0.14, 4.96, 32.5], [4.66, 6.64, 32.46], [4.59, 4.12, 32.49], [2.27, 5.79, 32.5], [3.38, 5.0, 30.18], [5.81, 3.27, 30.4], [5.72, 0.75, 30.39], [-1.27, 5.78, 30.36]], "largest_force_eV_per_A": 0.058}, "notes_on_the_results": {"warnings": ["The Fermi level has reached r²SCAN's own conduction band, whose carriers hold it back, so the barriers are less sure. The edges are read just behind the relaxed atoms."]}, "run_times": ["structure search with the learned potential PET-MAD and D3 (92 atoms): 175 s on 16 vCPUs (AMD EPYC).", "r²SCAN+rVV10 potentials and edges of a bulk crystal in our DFT code (8 atoms): 12 s on 16 vCPUs (AMD EPYC).", "HSE06 band edges of a bulk crystal in our DFT code (8 atoms): 9 s on 16 vCPUs (AMD EPYC).", "r²SCAN+rVV10 relaxation of a slab in our DFT code, 5 runs (44 to 92 atoms): 63 to 3,977 s each on 16 vCPUs (AMD EPYC, Intel Xeon).", "r²SCAN+rVV10 single point of a slab in our DFT code (92 atoms): 841 s on 60 vCPUs (Intel Xeon).", "r²SCAN+rVV10 single point of a slab in our DFT code, 2 runs (44 to 48 atoms): 50 to 1,811 s each on 16 vCPUs (AMD EPYC, Intel Xeon)."]}